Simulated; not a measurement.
{"material": "Pnma Sb₂S₃(100) on Cmc2₁ Ge₂ON₂(110)", "family": "junctions of semiconductors and insulators", "design": {"substrate": "Ge2ON2", "film": "Sb2S3", "fit": 1}, "method": "One abrupt interface between two stoichiometric slabs in vacuum, at 0 K, with the film strained to the substrate. Indices are on the axes of each space group's standard setting. Each crystal was relaxed beforehand in r²SCAN+rVV10 in VASP. The learned potential PET-MAD ranked its faces and endings, and with D3 chose the arrangement, and but for magnetic metals and some other magnets set the film's thinning and inner displacements and each slab's far face, which DFT holds as they are. r²SCAN+rVV10 in our DFT code (PAW, 480 eV, dipole correction) relaxed up to 6 Å on each side of the interface, and the same atoms of each slab alone, for up to three pairs of endings. The values are those of the pair with the highest work of separation less the cost of its two cuts, which is the potential's less what the bare slabs gain in DFT. Band edges are those of the unstrained bulk crystals in HSE06, plus any spin–orbit shift from r²SCAN in VASP, lined up by the atoms' potentials in each slab's middle, and followed to the interface along any field there.", "check_against_measurements": {"summary": "The valence offsets were compared with published measurements on 103 pairs, whatever face was measured, and the conduction offsets on 40, many of them derived from measured gaps. They were 0.91 and 0.93 eV off (root mean square). Half of the valence offsets were within 0.38 eV, but 19 missed by over 1 eV, and the worst by 3.9 eV. Sorted afterwards, those with a face that is said to be made neutral by a partly filled plane, or with a warning of a field, did no better than predicting no change, and those with a gap of over 6 eV were about 1.2 eV off. The work and the dipole are unchecked. About a fifth of the library was added after this comparison: most of its magnets, ordered alloys and semimetals, every crystal of over 24 atoms, and those with Pr, Nd or a noble gas.", "properties": {"valence offset": {"bar": "missed, with a mean error in a change of 0.92 eV, against a bar of 0.35 and 1.76 for predicting no change", "least_change_taken_as_resolved": "0.95 eV"}, "conduction offset": {"bar": "missed, with a mean error in a change of 0.70 eV, against a bar of 0.35 and 1.42 for predicting no change", "least_change_taken_as_resolved": "0.95 eV"}}}, "warnings": ["Nothing tests how far the two crystals would react in time, or whether this interface could be grown. Other faces, endings or oxygen contents can give very different values."], "caution": "Some of these results are doubtful; see the notes after them.", "substrate": {"formula": "Ge2ON2", "space_group": "Cmc2_1", "lattice_lengths_A": [9.301, 5.747, 5.109], "face": "(110)", "cells_in_the_ending": 1, "outer_planes_before_relaxing": "GeN, O at 0.4 Å, GeN at 1.4 Å, GeN at 1.9 Å", "on_the_relaxed_bare_face": "each element's outermost atom lies at a depth of 0.0 Å for N, 0.4 Å for Ge and 0.4 Å for O", "hse06_gap_eV": 4.46, "r2scan_rvv10_gap_without_spin_orbit_coupling_eV": 3.38, "spin_orbit_coupling_included": true, "bare_ionisation_energy_eV": 7.93, "bare_electron_affinity_eV": 3.47}, "film": {"formula": "Sb2S3", "space_group": "Pnma", "lattice_lengths_A": [11.443, 3.839, 11.22], "face": "(100)", "cells_in_the_ending": 1, "outer_planes_before_relaxing": "S, SbS at 0.8 Å, SbS at 1.9 Å, SbS at 2.8 Å", "on_the_relaxed_bare_face": "each element's outermost atom lies at a depth of 0.0 Å for S and 0.7 Å for Sb", "note": "The lattice lengths are the unstrained crystal's, and the bare levels the strained film's.", "hse06_gap_eV": 1.78, "r2scan_rvv10_gap_without_spin_orbit_coupling_eV": 1.47, "spin_orbit_coupling_included": true, "bare_ionisation_energy_eV": 5.77, "bare_electron_affinity_eV": 3.98}, "fit": "2 cells of Sb₂S₃(100) on 3 of Ge₂ON₂(110), with [010] along [1-12], in 83.8 Å² and 200 atoms; the film is strained by +2.3% and −4.9% in the plane and +1.6% along its normal", "values": {"valence_offset_eV": 1.94, "conduction_offset_eV": -0.74, "work_of_separation_J_per_m2": 0.77, "shortest_distance_across_A": 2.07, "interface_dipole_eV": -0.23, "alignment": "straddling (type I), with the lower conduction edge in Sb₂S₃ and the higher valence edge in Sb₂S₃"}, "standard_errors": {}, "definitions": {"valence_offset_eV": "The film's valence edge less the substrate's.", "conduction_offset_eV": "The film's conduction edge less the substrate's.", "work_of_separation_J_per_m2": "The energy to part the interface into two relaxed slabs, with the film still strained.", "shortest_distance_across_A": "The shortest distance between an atom of the substrate and one of the film.", "interface_dipole_eV": "How far joining raises the film's levels against the substrate's, from where a common vacuum level puts them."}, "search": ["the learned potential PET-MAD, with D3's dispersion, relaxed 32 placings, and has a work of separation of 0.74 J/m² for this one", "Ge₂ON₂ ends, before relaxing and in one cell of its face, in GeN, O at 0.4 Å, GeN at 1.4 Å, GeN at 1.9 Å", "Sb₂S₃ ends, before relaxing and in one cell of its face, in S, SbS at 0.8 Å, SbS at 1.9 Å, SbS at 2.8 Å"], "other_endings": [], "bonding": "shortest distance across 2.07 Å (Sb–N, the film's atom first); contacts within 1.17 times their covalent radii and 0.7 Å of both atoms' shortest: Sb–N 2.4 per nm² at 2.07–2.28 Å, S–Ge 2.4 per nm² at 2.19–2.29 Å", "structure": {"cell_A": [[5.109, 5.467, 0.0], [-10.218, 5.467, 0.0], [0.0, 0.0, 56.0]], "symbols": "N Ge O N Ge Ge N O Ge N N Ge O N Ge Ge N O Ge N N Ge O N Ge Ge N O Ge N N Ge O N Ge Ge N O Ge N N Ge O N Ge Ge N O Ge N N Ge O N Ge Ge N O Ge N N Ge O N Ge Ge N O Ge N N Ge O N Ge Ge N O Ge N N Ge O N Ge Ge N O Ge N N Ge O N Ge Ge N O Ge N N Ge O N Ge Ge N O Ge N N Ge O N Ge Ge N O Ge N S Sb S S Sb Sb S S Sb S S Sb S S Sb Sb S S Sb S S Sb S S Sb Sb S S Sb S S Sb S S Sb Sb S S Sb S S Sb S S Sb Sb S S Sb S S Sb S S Sb Sb S S Sb S S Sb S S Sb Sb S S Sb S S Sb S S Sb Sb S S Sb S", "substrate_atoms": 120, "positions_from_the_learned_potential_A": [[-4.37, 7.9, 6.88], [-2.75, 8.23, 7.31], [-7.14, 4.34, 7.32], [-1.76, 7.02, 8.16], [-5.06, 7.2, 8.39], [-7.64, 5.45, 8.64], [-4.33, 5.57, 8.89], [-4.73, 8.25, 9.81], [-5.09, 9.93, 10.14], [-6.89, 4.81, 10.16], [-4.33, 10.28, 11.77], [-7.65, 5.13, 11.8], [-2.09, 6.79, 12.2], [-6.89, 4.02, 13.04], [-5.09, 9.66, 13.32], [-2.54, 7.89, 13.5], [-4.33, 8.06, 13.78], [-9.76, 5.3, 14.62], [-5.09, 6.95, 15.02], [-1.78, 7.27, 15.05], [-4.33, 7.26, 16.66], [-2.54, 7.58, 16.69], [-2.09, 9.23, 17.09], [-1.78, 6.47, 17.93], [-5.09, 6.64, 18.21], [-7.65, 4.87, 18.39], [-4.33, 10.5, 18.67], [-4.65, 7.74, 19.51], [-5.09, 9.4, 19.91], [-6.88, 4.24, 19.93], [-4.31, 9.72, 21.53], [-7.63, 4.59, 21.56], [-2.17, 6.24, 21.95], [-1.77, 8.93, 22.82], [-5.09, 9.14, 23.06], [-2.53, 7.32, 23.29], [-4.33, 7.53, 23.54], [-4.59, 10.19, 24.37], [-5.36, 6.3, 24.32], [-1.81, 6.73, 24.83], [0.73, 2.43, 6.88], [2.36, 2.77, 7.31], [3.08, 4.34, 7.32], [-6.87, 7.02, 8.16], [0.05, 1.74, 8.39], [2.57, 5.45, 8.64], [-9.44, 5.57, 8.89], [0.38, 2.78, 9.81], [0.02, 4.46, 10.14], [3.33, 4.81, 10.16], [0.78, 4.81, 11.77], [2.57, 5.13, 11.8], [-7.2, 6.79, 12.2], [3.33, 4.02, 13.04], [0.02, 4.19, 13.32], [-7.65, 7.89, 13.5], [0.78, 2.59, 13.78], [0.46, 5.3, 14.62], [0.02, 1.48, 15.02], [-6.89, 7.27, 15.05], [0.78, 1.79, 16.66], [-7.65, 7.58, 16.69], [3.02, 3.77, 17.09], [-6.89, 6.47, 17.93], [0.02, 1.17, 18.21], [2.57, 4.87, 18.39], [0.78, 5.04, 18.67], [0.46, 2.27, 19.51], [0.02, 3.93, 19.91], [3.34, 4.28, 19.95], [0.77, 4.29, 21.55], [2.57, 4.61, 21.57], [-7.22, 6.27, 21.9], [-6.88, 8.97, 22.81], [0.01, 3.65, 23.08], [-7.64, 7.36, 23.26], [0.78, 2.04, 23.45], [0.45, 4.71, 24.43], [0.12, 0.92, 24.7], [-6.98, 6.64, 24.78], [-4.37, 2.43, 6.88], [-2.75, 2.77, 7.31], [-2.03, 4.34, 7.32], [-1.76, 1.56, 8.16], [0.05, 7.2, 8.39], [-2.54, 5.45, 8.64], [0.78, 5.57, 8.89], [-4.73, 2.78, 9.81], [-5.09, 4.46, 10.14], [-1.78, 4.81, 10.16], [-4.33, 4.81, 11.77], [-2.54, 5.13, 11.8], [-2.09, 1.32, 12.2], [-1.78, 4.02, 13.04], [-5.09, 4.19, 13.32], [-2.54, 2.42, 13.5], [-4.33, 2.59, 13.78], [-4.65, 5.3, 14.62], [0.02, 6.95, 15.02], [-1.78, 1.81, 15.05], [0.78, 7.26, 16.66], [-2.54, 2.11, 16.69], [-2.09, 3.77, 17.09], [-1.78, 1.0, 17.93], [0.02, 6.64, 18.21], [-2.54, 4.87, 18.39], [-4.33, 5.04, 18.67], [0.46, 7.74, 19.51], [-5.09, 3.93, 19.91], [-1.78, 4.25, 19.94], [-4.33, 4.21, 21.56], [-2.54, 4.56, 21.57], [2.96, 6.27, 22.0], [-1.79, 3.49, 22.85], [-5.09, 3.56, 23.09], [-2.51, 1.88, 23.35], [0.81, 7.49, 23.68], [-4.63, 4.73, 24.37], [-0.07, 6.34, 24.8], [-1.67, 1.28, 24.84], [-7.82, 7.42, 49.12], [-0.1, 1.75, 48.37], [-7.04, 3.96, 48.41], [-2.68, 1.65, 47.18], [-6.63, 6.14, 47.24], [-0.36, 7.35, 46.26], [0.61, 1.1, 46.12], [-5.21, 4.2, 45.23], [3.19, 6.37, 44.96], [0.63, 6.26, 44.24], [-7.01, 6.27, 43.24], [-1.91, 9.14, 42.56], [-0.01, 1.45, 42.32], [-4.48, 3.78, 41.4], [-8.01, 7.41, 41.21], [0.88, 6.2, 40.47], [-7.75, 4.37, 40.29], [-2.0, 1.22, 39.36], [-5.21, 4.47, 39.13], [-0.11, 7.35, 38.44], [-7.78, 7.35, 37.42], [-0.11, 1.74, 36.74], [-7.11, 3.97, 36.51], [-2.65, 1.64, 35.57], [-6.78, 6.21, 35.39], [-0.35, 7.41, 34.66], [0.62, 1.05, 34.48], [-5.13, 4.2, 33.55], [3.2, 6.41, 33.32], [0.65, 6.27, 32.64], [-7.05, 6.27, 31.73], [-1.85, 8.87, 30.9], [-0.22, 1.25, 30.36], [-4.53, 3.58, 29.9], [-8.01, 6.81, 29.62], [0.92, 4.16, 28.25], [-7.92, 4.45, 28.81], [2.81, 4.28, 26.76], [-5.09, 4.42, 27.71], [0.16, 6.62, 27.05], [-5.27, 10.15, 49.12], [2.46, 4.49, 48.37], [-4.49, 6.7, 48.41], [-0.13, 4.39, 47.18], [-4.07, 8.87, 47.24], [-2.92, 4.62, 46.26], [3.16, 3.83, 46.12], [-2.65, 6.93, 45.23], [0.64, 3.64, 44.96], [-1.93, 3.53, 44.24], [-4.46, 9.0, 43.24], [-4.47, 6.4, 42.56], [2.54, 4.19, 42.32], [-1.93, 6.51, 41.4], [-5.46, 10.14, 41.21], [-1.67, 3.47, 40.47], [-5.19, 7.1, 40.29], [0.55, 3.96, 39.36], [-2.66, 7.2, 39.13], [-2.67, 4.62, 38.44], [-5.23, 10.09, 37.42], [2.44, 4.47, 36.74], [-4.56, 6.7, 36.51], [-0.09, 4.38, 35.57], [-4.22, 8.94, 35.39], [-2.91, 4.68, 34.66], [3.18, 3.79, 34.48], [-2.57, 6.93, 33.55], [0.64, 3.67, 33.32], [-1.9, 3.53, 32.64], [-4.67, 8.82, 31.6], [-4.37, 6.29, 30.87], [2.08, 4.75, 30.3], [-1.99, 6.63, 29.76], [-5.65, 9.87, 29.6], [-1.93, 1.3, 26.89], [-5.21, 6.8, 28.52], [0.56, 1.2, 26.84], [-2.41, 6.9, 26.96], [-2.67, 4.48, 27.06]], "relaxed_positions_A": [[-4.37, 7.9, 6.88], [-2.75, 8.23, 7.31], [-7.14, 4.34, 7.32], [-1.76, 7.02, 8.16], [-5.06, 7.2, 8.39], [-7.64, 5.45, 8.64], [-4.33, 5.57, 8.89], [-4.73, 8.25, 9.81], [-5.09, 9.93, 10.14], [-6.89, 4.81, 10.16], [-4.33, 10.28, 11.77], [-7.65, 5.13, 11.8], [-2.09, 6.79, 12.2], [-6.89, 4.02, 13.04], [-5.09, 9.66, 13.32], [-2.54, 7.89, 13.5], [-4.33, 8.06, 13.78], [-9.76, 5.3, 14.62], [-5.09, 6.95, 15.02], [-1.78, 7.27, 15.05], [-4.33, 7.26, 16.66], [-2.54, 7.58, 16.69], [-2.09, 9.23, 17.09], [-1.78, 6.47, 17.93], [-5.09, 6.64, 18.21], [-7.65, 4.87, 18.39], [-4.33, 10.5, 18.67], [-4.65, 7.74, 19.51], [-5.09, 9.4, 19.91], [-6.88, 4.24, 19.93], [-4.31, 9.71, 21.53], [-7.63, 4.58, 21.57], [-2.17, 6.23, 21.96], [-1.77, 8.92, 22.81], [-5.09, 9.13, 23.07], [-2.53, 7.31, 23.32], [-4.33, 7.52, 23.56], [-4.57, 10.19, 24.35], [-5.37, 6.28, 24.31], [-1.81, 6.74, 24.85], [0.73, 2.43, 6.88], [2.36, 2.77, 7.31], [3.08, 4.34, 7.32], [-6.87, 7.02, 8.16], [0.05, 1.74, 8.39], [2.57, 5.45, 8.64], [-9.44, 5.57, 8.89], [0.38, 2.78, 9.81], [0.02, 4.46, 10.14], [3.33, 4.81, 10.16], [0.78, 4.81, 11.77], [2.57, 5.13, 11.8], [-7.2, 6.79, 12.2], [3.33, 4.02, 13.04], [0.02, 4.19, 13.32], [-7.65, 7.89, 13.5], [0.78, 2.59, 13.78], [0.46, 5.3, 14.62], [0.02, 1.48, 15.02], [-6.89, 7.27, 15.05], [0.78, 1.79, 16.66], [-7.65, 7.58, 16.69], [3.02, 3.77, 17.09], [-6.89, 6.47, 17.93], [0.02, 1.17, 18.21], [2.57, 4.87, 18.39], [0.78, 5.04, 18.67], [0.46, 2.27, 19.51], [0.02, 3.93, 19.91], [3.34, 4.29, 19.95], [0.77, 4.29, 21.55], [2.57, 4.61, 21.58], [-7.23, 6.26, 21.88], [-6.88, 8.96, 22.8], [0.01, 3.64, 23.08], [-7.64, 7.35, 23.25], [0.79, 2.03, 23.44], [0.47, 4.7, 24.43], [0.14, 0.92, 24.71], [-7.0, 6.59, 24.76], [-4.37, 2.43, 6.88], [-2.75, 2.77, 7.31], [-2.03, 4.34, 7.32], [-1.76, 1.56, 8.16], [0.05, 7.2, 8.39], [-2.54, 5.45, 8.64], [0.78, 5.57, 8.89], [-4.73, 2.78, 9.81], [-5.09, 4.46, 10.14], [-1.78, 4.81, 10.16], [-4.33, 4.81, 11.77], [-2.54, 5.13, 11.8], [-2.09, 1.32, 12.2], [-1.78, 4.02, 13.04], [-5.09, 4.19, 13.32], [-2.54, 2.42, 13.5], [-4.33, 2.59, 13.78], [-4.65, 5.3, 14.62], [0.02, 6.95, 15.02], [-1.78, 1.81, 15.05], [0.78, 7.26, 16.66], [-2.54, 2.11, 16.69], [-2.09, 3.77, 17.09], [-1.78, 1.0, 17.93], [0.02, 6.64, 18.21], [-2.54, 4.87, 18.39], [-4.33, 5.04, 18.67], [0.46, 7.74, 19.51], [-5.09, 3.93, 19.91], [-1.78, 4.25, 19.94], [-4.33, 4.19, 21.56], [-2.54, 4.56, 21.58], [2.98, 6.26, 22.03], [-1.78, 3.48, 22.85], [-5.08, 3.54, 23.09], [-2.5, 1.87, 23.38], [0.81, 7.48, 23.69], [-4.6, 4.73, 24.35], [-0.08, 6.33, 24.81], [-1.64, 1.3, 24.87], [-7.91, 7.34, 49.14], [-0.19, 1.67, 48.39], [-7.13, 3.89, 48.44], [-2.77, 1.57, 47.21], [-6.71, 6.06, 47.26], [-0.45, 7.27, 46.29], [0.52, 1.02, 46.15], [-5.29, 4.12, 45.26], [3.11, 6.29, 44.98], [0.54, 6.18, 44.27], [-7.1, 6.19, 43.26], [-2.0, 9.06, 42.58], [-0.1, 1.37, 42.35], [-4.57, 3.7, 41.42], [-8.1, 7.33, 41.23], [0.8, 6.12, 40.5], [-7.84, 4.29, 40.32], [-2.09, 1.14, 39.38], [-5.3, 4.39, 39.16], [-0.2, 7.27, 38.47], [-7.87, 7.27, 37.44], [-0.2, 1.66, 36.77], [-7.2, 3.89, 36.54], [-2.73, 1.56, 35.6], [-6.86, 6.13, 35.42], [-0.44, 7.33, 34.69], [0.53, 0.97, 34.5], [-5.22, 4.12, 33.58], [3.11, 6.33, 33.34], [0.56, 6.19, 32.66], [-7.06, 6.14, 31.74], [-1.83, 8.83, 30.92], [-0.25, 1.21, 30.31], [-4.54, 3.53, 29.92], [-8.03, 6.75, 29.65], [0.88, 4.18, 28.16], [-7.92, 4.37, 28.82], [2.84, 4.25, 26.74], [-5.09, 4.36, 27.72], [0.21, 6.61, 27.06], [-5.36, 10.08, 49.14], [2.37, 4.41, 48.39], [-4.57, 6.62, 48.44], [-0.21, 4.31, 47.21], [-4.16, 8.79, 47.26], [-3.0, 4.54, 46.29], [3.08, 3.75, 46.15], [-2.74, 6.85, 45.26], [0.55, 3.56, 44.98], [-2.01, 3.45, 44.27], [-4.54, 8.92, 43.26], [-4.56, 6.32, 42.58], [2.45, 4.11, 42.35], [-2.02, 6.43, 41.42], [-5.54, 10.06, 41.23], [-1.76, 3.39, 40.5], [-5.28, 7.02, 40.32], [0.46, 3.88, 39.38], [-2.75, 7.12, 39.16], [-2.75, 4.54, 38.47], [-5.31, 10.01, 37.44], [2.36, 4.39, 36.77], [-4.64, 6.62, 36.54], [-0.18, 4.3, 35.6], [-4.31, 8.86, 35.42], [-2.99, 4.6, 34.69], [3.09, 3.71, 34.5], [-2.66, 6.85, 33.58], [0.56, 3.6, 33.34], [-1.99, 3.45, 32.66], [-4.74, 8.77, 31.61], [-4.36, 6.27, 30.89], [2.02, 4.75, 30.24], [-1.98, 6.55, 29.75], [-5.7, 9.82, 29.6], [-1.87, 1.26, 26.93], [-5.2, 6.74, 28.5], [0.62, 1.16, 26.84], [-2.42, 6.84, 27.05], [-2.68, 4.42, 27.02]], "largest_force_eV_per_A": 0.061}, "notes_on_the_results": {"warnings": ["The joined cell has rearranged, moving an atom of Sb in Sb₂S₃ by 2.9 Å, and another search could end elsewhere."]}, "run_times": ["structure search with the learned potential PET-MAD and D3 (200 atoms): 592 s on 16 vCPUs (AMD EPYC).", "r²SCAN+rVV10 potentials and edges of a bulk crystal in our DFT code, 2 runs (10 to 20 atoms): 5 to 6 s each on 16 vCPUs (AMD EPYC).", "HSE06 band edges of a bulk crystal in our DFT code, 2 runs (10 to 20 atoms): 18 to 33 s each on 16 vCPUs (AMD EPYC).", "r²SCAN+rVV10 relaxation of a slab in our DFT code, 3 runs (80 to 200 atoms): 64 to 541 s each on 16 vCPUs (AMD EPYC, Intel Xeon).", "r²SCAN+rVV10 single point of a slab in our DFT code, 3 runs (80 to 200 atoms): 41 to 248 s each on 16 vCPUs (AMD EPYC)."]}